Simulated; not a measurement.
{"property": "how strain changes a point defect's energies", "host": "zinc-blende BN", "formula": "BN", "defect": "Mg on a site of B paired with O on a site of N", "symbol": "Mg_B–O_N", "method": "Plane-wave PAW DFT, in a supercell of 256 sites with one k-point away from Γ, Gaussian smearing of 0.01 eV and no symmetry, at 0 K and without vibrations, dispersion or spin–orbit coupling. Each charge starts from its own lowest site, structure and spin, which a search of many sites, rebonded shapes and random moves had found in r²SCAN and HSE06, without strain and with an older build. HSE06 relaxed the atoms to 0.005 eV/Å without strain, and to 0.01 at each strain of the series. DD-r²SCAN and r²SCAN each moved the atoms again, without strain. Each method has its own lattice and elastic constants, and its cutoff's middle is 510 eV in HSE06, 570 eV in DD-r²SCAN and 570 eV in r²SCAN. DD-r²SCAN is a dielectric-dependent global hybrid on r²SCAN, whose 22.4% of exact exchange is the inverse of r²SCAN's optical permittivity. G₀W₀ gives only the slope of the host's gap, on r²SCAN's orbitals and lattice and among 6×6×6 k-points. Each relaxed cell was searched for lower electronic states. A strained one starts from the unstrained structure and magnetic order, so another form may come lower under strain. Dipoles come from the stress less the perfect supercell's, averaged over the defect's own symmetry.", "known_error": "Against measurements, and as a share of their mean size, HSE06 missed the volumes of 12 dopants in Si, Ge, GaAs and diamond by 20% on average, the pressure shifts of 16 levels in Si, Ge, GaAs and InP by 19%, and the traceless dipoles of 6 defects in Si and diamond by 26%, with every clear sign right. Most of those levels' shifts are largely the band's own. No other host was checked, and so no oxide or nitride.", "definitions": "Strain and stress are positive in tension. The conventional cell's a lies along x and its b in the plane of x and y, and tensors are listed as xx, yy, zz, yz, xz and xy. The elastic dipole is minus the formation energy's slope in the strain, with the atoms' chemical potentials fixed. The relaxation volume is that energy's slope in the pressure, where 1 Å³ is 6.24 meV/GPa. It's the crystal's change of volume at a fixed number of sites. An atom's listed neighbours are only its nearest, and may leave out bonds that are over about a tenth longer. Under biaxial strain the crystal is a film on the named plane with a free face, and under uniaxial stress a bar along the named direction with free sides, both by linear elasticity. Slopes are for the printed orientation under each equivalent plane or direction. The series takes at each sign the one that lowers the energy most, as if the defect could turn.", "notes": [], "host_crystal": {"space_group": "F-43m", "a_b_c_Å": {"HSE06": [3.596, 3.596, 3.596], "DD-r²SCAN": [3.592, 3.592, 3.592], "r²SCAN": [3.61, 3.61, 3.61]}, "volume_per_atom_Å3": {"HSE06": 5.81, "DD-r²SCAN": 5.79, "r²SCAN": 5.88}, "bulk_modulus_GPa": {"HSE06": 404, "DD-r²SCAN": 411, "r²SCAN": 390}, "elastic_constants_in_HSE06_GPa": {"C11": 841, "C12": 186, "C44": 482}, "band_gap_eV": {"HSE06": 5.8, "DD-r²SCAN": 6.7, "r²SCAN": 5.0}, "gap_under_pressure_meV_per_GPa": {"HSE06": 3.3, "DD-r²SCAN": 3.8, "r²SCAN": 3.3, "G₀W₀": 5.0}}, "states": [{"charge": 0, "net_spin_μB": 0, "structure_in_HSE06": {"point_group_within_0.04_Å": "3m", "in_words": "One Mg has 1 O at 1.81 Å and 3 N at 1.81 Å, and lies on a site of B, which in the perfect crystal has 4 neighbours at a mean 1.56 Å. One O has 3 B at 1.56 Å and 1 Mg at 1.81 Å, and lies 0.28 Å from a site of N, which in the perfect crystal has 4 neighbours at a mean 1.56 Å.", "nearest_atoms_Å": ["O 0.52 0.52 -0.52", "Mg -0.52 -0.52 0.52", "B 1.33 1.33 0.55", "B 1.33 -0.55 -1.33", "B -0.55 1.33 -1.33", "N -1.58 -1.58 -0.51", "N 0.51 -1.58 1.58", "N -1.58 0.51 1.58"]}, "Bader_charges_and_volumes_in_HSE06": "Mg +1.68 e and 3.9 Å³; O -1.63 e and 9.2 Å³; the perfect host's B +2.24 e and 1.5 Å³; the perfect host's N -2.24 e and 10.1 Å³", "elastic_dipole_eV": {"HSE06": [23.8, 23.8, 23.8, 0.4, 0.4, -0.4], "DD-r²SCAN": [23.9, 23.9, 23.9, 0.4, 0.4, -0.4], "r²SCAN": [23.3, 23.3, 23.3, 0.5, 0.5, -0.5]}, "relaxation_volume_Å3": {"HSE06": 9.4, "DD-r²SCAN": 9.3, "r²SCAN": 9.6}, "slopes_of_the_formation_energy": {"meV_per_%_of_biaxial_strain": {"(0 0 1), (0 1 0), (1 0 0)": {"HSE06": -370, "DD-r²SCAN": -375, "r²SCAN": -367}}, "meV_per_%_of_strain_under_uniaxial_stress": {"[1 1 0], [1 0 -1], [0 1 -1]": {"HSE06": -183, "DD-r²SCAN": -185, "r²SCAN": -180}, "[1 -1 0], [0 1 1], [1 0 1]": {"HSE06": -191, "DD-r²SCAN": -193, "r²SCAN": -190}}}}], "agreement_of_the_methods": "Each of the defect's volumes and slopes has 3 methods. Of the 4 that aren't close to zero, they agree on every sign, and their range is a median 2% of the largest size.", "series_in_HSE06": {"hydrostatic_pressure": {"volume_change_%": [-1.5, 0.0, 1.5], "pressure_GPa": [6.24, 0.0, -5.89], "band_gap_eV": [5.824, 5.805, 5.784], "charge_0": {"change_in_formation_energy_meV": [360, 0, -353], "mean_distance_from_Mg_to_its_1_nearest_O_Å": [1.798, 1.807, 1.816], "mean_distance_from_O_to_its_3_nearest_B_Å": [1.556, 1.565, 1.574]}}, "biaxial_strain_on_(0 0 1)_unless_another_is_named": {"strain_%": [-2.0, -1.0, 0.0, 1.0, 2.0], "stress_GPa": [-20.32, -9.8, 0.0, 9.12, 17.6], "volume_change_per_unit_strain": 1.56, "band_gap_eV": [5.566, 5.687, 5.805, 5.522, 5.257], "charge_0": {"change_in_formation_energy_meV": [724, 366, 0, -374, -756], "mean_distance_from_Mg_to_its_1_nearest_O_Å": [1.788, 1.797, 1.807, 1.817, 1.826], "mean_distance_from_O_to_its_3_nearest_B_Å": [1.547, 1.556, 1.565, 1.575, 1.584]}}, "uniaxial_stress_along_[1 1 0]_unless_another_is_named": {"strain_%": [-1.0, 0.0, 1.0], "stress_GPa": [-9.84, 0.0, 9.25], "volume_change_per_unit_strain": 0.79, "band_gap_eV": [5.718, 5.805, 5.655], "charge_0": {"direction": ["[1 1 0]", null, "[1 -1 0]"], "change_in_formation_energy_meV": [179, 0, -195], "mean_distance_from_Mg_to_its_1_nearest_O_Å": [1.802, 1.807, 1.812], "mean_distance_from_O_to_its_3_nearest_B_Å": [1.563, 1.565, 1.573]}}}, "run_times": ["HSE06 relaxation and search for lower states of the perfect supercell, in the DFT code (256 atoms): 29 s on one H200.", "HSE06 relaxation and search for lower states, in the DFT code (256 atoms): 32 s on one H100.", "HSE06 relaxations and searches for lower states under strain of the perfect supercell, in the DFT code (256 atoms): 44 s on one H100.", "HSE06 relaxations and searches for lower states under strain of the perfect supercell, in the DFT code, 3 runs (256 atoms): 42 to 103 s each on one H200.", "HSE06 relaxations and searches for lower states under strain, in the DFT code (256 atoms): 199 s on one H100.", "DD-r²SCAN relaxation and search for lower states of the perfect supercell, in the DFT code (256 atoms): 29 s on one H200.", "DD-r²SCAN relaxation and search for lower states, in the DFT code (256 atoms): 38 s on one H100.", "r²SCAN relaxation and search for lower states of the perfect supercell, in the DFT code (256 atoms): 100 s on 8 vCPUs (AMD EPYC).", "r²SCAN relaxation and search for lower states, in the DFT code (256 atoms): 219 s on 8 vCPUs (AMD EPYC 9755)."]}